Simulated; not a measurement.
{"formula": "AcSeS", "space_group": "P2_1/c", "property": "Bader charges", "method": {"name": "r²SCAN+rVV10, with Bader's analysis of the density", "program": "our DFT code", "known_error": "In our tests on over 100 crystals, our DFT code's and VASP's mean charges of an element differed by 0.01 e in the median, and by about 0.3 e at most, in perchlorates, where our DFT code's match a calculation with all the electrons."}, "notes": ["A Bader charge is not an oxidation state: in a salt it's usually smaller, and in an alloy it also counts how the atoms share the space.", "Our own script averages the atoms' charges, and gives any maximum of the density on a bond between two like atoms of a non-metal or metalloid to those atoms.", "The values leave out spin–orbit coupling."], "caution": "The crystal's structure or ground state is in some doubt; see the notes after the results.", "structure": {"cell": {"a": 8.655, "b": 4.292, "c": 8.569, "beta": 89.97}, "sites": [["Ac", "4e", 0.215, 0.218, 0.3719], ["Se", "4e", 0.4983, 0.6738, 0.3845], ["S", "4e", 0.1341, 0.7409, 0.1254]], "relaxed_in": "r²SCAN+rVV10", "starting_structure": "a guess, made by putting other elements into another crystal's structure, and relaxing or resizing it with learned potentials"}, "values": {"mean_charges_e": {"Ac": 2.04, "Se": -0.66, "S": -1.38}, "mean_basin_volumes_Å3": {"Ac": 23.6, "Se": 26.3, "S": 29.6}}, "ground_state": {"method": "r²SCAN+rVV10", "program": "our DFT code", "energy_above_hull_meV_per_atom": 0, "magnetic_order": "none"}, "notes_on_the_results": {"notes": ["The remaining notes are on the crystal's structure and ground state.", "In r²SCAN+rVV10, a gap as narrow as this crystal's is often half the real one, or less."]}, "run_times": {"this_property": ["Our DFT code, r²SCAN+rVV10 single point with Bader charges (12 atoms, 108 k-points): 11 s on 16 vCPUs (AMD EPYC)."]}}